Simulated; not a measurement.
{"formula": "Mn6Rh5Pt", "space_group": "Cmmm", "property": "magnetic ground state among collinear orders", "method": {"name": "r²SCAN", "program": "dft", "known_error": "On metals of V to Ni other than oxides and halides in our tests, it told rightly whether a magnet has a net moment or is an antiferromagnet in 82 of 96, made strong magnets' net moments 14% too large on average, and gave moments to 13 of 22 that have no magnetic order. Its competing phases and elements may have used any of our builds. Put on one zero, their energies agreed within 0.13 meV per atom in nine of ten, but about one magnetic run in fifty ended in another state."}, "notes": ["The moments are spins alone, and a site's is that within a sphere whose radius is about 0.4 of its atom's shortest bond.", "A label such as Mn1 counts that element's sites, in the structure's order.", "The values with spin–orbit coupling rest on a further run, with no atom moved and the spins started along c. All the others leave it out.", "Plain r²SCAN's moments in the antiferromagnetic metals that we tested were about right where the measured ones are large, but 1 to 2 μB too high where those are about 2 μB or less. Plain r²SCAN also gives moments, small or large, to many metals that have no magnetic order.", "r²SCAN's large moments on Mn made several metals' volumes over 5% too large in our tests."], "caution": "Some of these results are doubtful; see the notes after them.", "structure": {"cell": {"a": 4.263, "b": 12.86, "c": 6.202}, "sites": [["Mn", "4k", 0, 0, 0.2459], ["Mn", "8n", 0, 0.3325, 0.2481], ["Rh", "2b", 0.5, 0, 0], ["Rh", "4i", 0, 0.1678, 0], ["Rh", "4j", 0, 0.1676, 0.5], ["Pt", "2c", 0.5, 0, 0.5]], "relaxed_in": "r²SCAN", "starting_structure": "a guess, made by putting other elements into another crystal's structure, and relaxing or resizing it with learned potentials"}, "values": {"magnetic_order": "antiferromagnetic", "kind_of_order_is_decided_in_this_method": true, "net_moment_μB_per_formula_unit": 0.0, "site_moments_μB": {"Mn1": [3.93, -3.93], "Mn2": [3.92, -3.92], "Rh1": [0.68, -0.68], "Rh2": [0.37, -0.37], "Rh3": [0.37, -0.37], "Pt": [0.43, -0.43]}, "with_spin_orbit": {"sizes_of_spin_moments_μB": {"Mn": 3.91, "Rh": {"from": 0.37, "to": 0.67}, "Pt": 0.42}}, "without_it_on_the_same_k_points": {"sizes_of_spin_moments_μB": {"Mn": 3.92, "Rh": {"from": 0.37, "to": 0.68}, "Pt": 0.43}}, "list_of_orders": [{"order": "parallel spins", "energy_meV_per_magnetic_atom": 0}, {"order": "the ground state's order (spins opposed in none of the Mn1–Mn1 pairs at 2.99 Å, 2/3 of the Mn2–Mn2 pairs at 3.01 Å, none of the Mn1–Mn2 pairs at 3.05 Å and none of the Mn2–Mn2 pairs at 3.06 Å)", "energy_meV_per_magnetic_atom": 8.0}, {"order": "spins opposed in none of the Mn1–Mn1 pairs at 2.99 Å, 2/3 of the Mn2–Mn2 pairs at 3.01 Å, none of the Mn1–Mn2 pairs at 3.05 Å and all of the Mn2–Mn2 pairs at 3.06 Å", "energy_meV_per_magnetic_atom": 11.1}, {"order": "spins opposed in all of the Mn1–Mn1 pairs at 2.99 Å, 2/3 of the Mn2–Mn2 pairs at 3.01 Å, half of the Mn1–Mn2 pairs at 3.05 Å and none of the Mn2–Mn2 pairs at 3.06 Å", "energy_meV_per_magnetic_atom": 27}]}, "ground_state": {"method": "r²SCAN", "program": "dft", "energy_above_hull_meV_per_atom": 9}, "notes_on_the_results": {"notes": ["By their coarse meshes of k-points, the list's energies can be several meV off.", "Spins are opposed in all of the Mn2–Mn2 pairs at 3.01 Å and in none of the Mn1–Mn2 pairs at 3.03 Å. The spins form (010) layers 2.2 Å apart, three up and three down.", "This is the lowest state found from 27 collinear starts. The list's distances and energies, per Mn, are from rougher runs with fewer k-points, on the structure relaxed from parallel spins. With the two compared states relaxed and with the full k-points, this state lies 5.7 meV per Mn below parallel spins. The list leaves out further states, from +21 up.", "This order ends lower than in the list, after a relaxation that strains the crystal by up to 2.0%."]}}